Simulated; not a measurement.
{"formula": "Ni13Ga5", "space_group": "C2/m", "property": "orbital make-up of the electronic states", "method": {"name": "r²SCAN, with Löwdin's projections of the states", "program": "our DFT code", "known_error": "In our tests on 61 crystals, our DFT code and VASP agreed within 0.05 eV on a centre and 1 point on a share nine times in ten, but another choice of orbitals often changes a share by 10 to 60% of itself, and typically moves a centre by 0.1 eV, or by 0.3 for an early metal's d and 0.7 for a metal's p."}, "notes": ["Our DFT code projects the states on free atoms' orbitals, made orthogonal by Löwdin's method, and our own script averages over energy, so counts and shares are approximate.", "A shell's centre is the mean energy of the middle 80% of its filled states, over all its element's atoms, and its marks are the means around their 10% and 90% points. Its count includes its share of the bonds, so a formally empty shell has one too.", "Energies are from the Fermi level, and states are counted down to −12 eV, or −17 for Ga 4s and Ga 4p. A shell may have gaps between its marks, so its centre is a mean and needn't be a level. Weight in a distant band can pull a mark far out, and the centre too.", "Densities of states are of both spins, and are converged to about 5%, except beside narrow peaks and in dips. Those at the Fermi level are averaged over about 0.1 eV, so beside a steep edge they take in its tail.", "The rest of the states lies in shells that aren't named, such as most elements' outer s, or in no orbital, as between the atoms. Most metals' empty p shells aren't projected on, so their neighbours' counts and shares take in part of that weight."], "caution": "The crystal's structure or ground state is in some doubt; see the notes after the results.", "structure": {"cell": {"a": 22.616, "b": 3.644, "c": 4.973, "beta": 100.92}, "sites": [["Ni", "2a", 0, 0, 0], ["Ni", "4i", 0.1127, 0, 0.5837], ["Ni", "4i", 0.2192, 0, 0.1079], ["Ni", "4i", 0.2244, 0, 0.6039], ["Ni", "4i", 0.3337, 0, 0.6719], ["Ni", "4i", 0.4418, 0, 0.1987], ["Ni", "4i", 0.4459, 0, 0.7012], ["Ga", "2c", 0, 0, 0.5], ["Ga", "4i", 0.1076, 0, 0.0921], ["Ga", "4i", 0.328, 0, 0.1814]], "relaxed_in": "r²SCAN", "starting_structure": "a guess, made by putting other elements into another crystal's structure, and relaxing or resizing it with learned potentials"}, "values": {"filled_shells": {"Ni 3d": {"electrons_per_atom": 8.9, "centre_eV": -1.86, "lower_mark_eV": -3.6, "upper_mark_eV": -0.5}, "Ga 4s": {"electrons_per_atom": 1.2, "centre_eV": -7.54, "lower_mark_eV": -10.2, "upper_mark_eV": -3.1}, "Ga 4p": {"electrons_per_atom": 2.5, "centre_eV": -4.33, "lower_mark_eV": -8.0, "upper_mark_eV": -1.7}}, "states_at_the_fermi_level_per_eV_per_atom": 0.65, "mean_states_per_eV_per_atom_in_ranges_from_the_fermi_level": {"−1.5 to 0 eV": 1.96, "−0.3 to 0 eV": 1.17, "0 to 0.3 eV": 0.5, "0 to 1.5 eV": 0.41}, "shares_at_the_fermi_level_percent": {"Ni 3d": 88, "Ga 4p": 6, "Ga 4s": 2, "the rest": 4}, "states_at_the_fermi_level_per_eV_per_atom_of_its_element": {"Ni 3d": 0.79, "Ga 4s": 0.053, "Ga 4p": 0.13}}, "ground_state": {"method": "r²SCAN", "program": "our DFT code", "energy_above_hull_meV_per_atom": 29, "magnetic_order": "ferrimagnetic", "kind_of_order_is_decided_in_this_method": false}, "notes_on_the_results": {"notes": ["Within 1.5 eV of the Fermi level the density of states, per eV and atom and averaged over about 0.1 eV, is highest (2.72) at −1.25 eV. Within 1.5 eV of the Fermi level it is lowest (0.32) at the upper end of that range.", "The remaining notes are on the crystal's structure and ground state.", "The magnetic order is undecided, since the lowest states are too close to rank with confidence. DFT often gives a metal weak moments that the real one lacks, so this one's may not be real."]}, "run_times": {"this_property": ["Our DFT code, r²SCAN single point with density of states (18 atoms, 700 k-points, 4,536-point k-mesh for the density of states, spin-polarised): 19 min on 16 vCPUs (Intel Xeon)."]}}